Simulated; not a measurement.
{"material": "Fm-3m Cu(111) on F-43m GaP(111)B", "family": "metals on semiconductors and insulators", "design": {"substrate": "GaP", "film": "Cu", "fit": 1}, "method": "One abrupt interface between two stoichiometric slabs in vacuum, at 0 K, with the film strained to the substrate. Indices are on the axes of each space group's standard setting. Each crystal was relaxed beforehand in r²SCAN+rVV10 in VASP. The learned potential PET-MAD ranked its faces and endings, and with D3 chose the arrangement, and but for magnetic metals and some other magnets set the film's thinning and inner displacements and each slab's far face, which DFT holds as they are. r²SCAN+rVV10 in our DFT code (PAW, 480 eV, dipole correction) relaxed up to 6 Å on each side of the interface, and the same atoms of each slab alone, for up to three pairs of endings. The values are those of the pair with the highest work of separation less the cost of its two cuts, which is the potential's less what the bare slabs gain in DFT. Band edges are those of the unstrained bulk crystals in HSE06, plus any spin–orbit shift from r²SCAN in VASP, lined up by the atoms' potentials in each slab's middle, and followed to the interface along any field there.", "check_against_measurements": {"summary": "The barriers were compared with published measurements on 249 pairs, whatever face was measured and with a pair's two barriers related by its measured gap, and were 0.45 eV off for electrons and 0.53 for holes (root mean square), with the largest misses on wide gaps. Their differences between two substrates under one metal beat predicting none, though for electrons only narrowly without the gaps of over 5 eV, but those between two metals on one substrate didn't: they were 0.44 eV off against 0.38, though 70% of those measured at 0.2 eV or more had the right sign. The works were compared with those of 62 pairs, mostly from liquid drops on ceramics or glass and then raised by 28% (the median by which the solid metals' calculated surface energies exceed their liquids' measured surface tensions), and were 0.76 J/m² too high on average, most of all on nitrides, SiC and diamond, and their differences were worse than predicting none (1.04 against 0.54 J/m²). The dipole is unchecked. Where two metals' barriers were calculated to differ by 0.65 eV or more, the measured difference was typically a third of that, so a ranking of metals is the calculation's, and may not hold in real contacts. The 25 electron barriers that were calculated at 0.6 eV or less, with 1.5 eV or more for holes, were 0.5 eV too low on average. About a fifth of the library was added after this comparison: most of its magnets, ordered alloys and semimetals, every crystal of over 24 atoms, and those with Pr, Nd or a noble gas. Eleven electron barriers with those metals, seven of them Cr's, were then 0.77 eV off, or 0.43 without Cr on BN, which was 2.2 eV too low. Three more were stopped unfinished.", "properties": {"electron barrier": {"bar": "missed, with an error in a change of substrate of 0.63 eV, against a bar of 0.40 and 1.31 for predicting no change", "least_change_taken_as_resolved": "0.65 eV"}, "hole barrier": {"bar": "missed, with an error in a change of substrate of 0.80 eV, against a bar of 0.40 and 1.71 for predicting no change", "least_change_taken_as_resolved": "0.8 eV"}}, "failed": {"a barrier's change between two metals on one substrate": "an error of 0.44 eV, against a bar of 0.40 and 0.38 for predicting no change", "work of separation": "an error in a change of 1.04 J/m², against a bar of 0.45 and 0.54 for predicting no change"}}, "warnings": ["Nothing tests how far the two crystals would react in time, or whether this interface could be grown. Other faces, endings or oxygen contents can give very different values."], "caution": "Some of these results are doubtful; see the notes after them.", "substrate": {"formula": "GaP", "space_group": "F-43m", "lattice_lengths_A": [5.434, 5.434, 5.434], "face": "(111)B", "cells_in_the_ending": 4, "outer_planes_before_relaxing": "P₃, Ga₄ at 0.8 Å", "on_the_relaxed_bare_face": "each element's outermost atom lies at a depth of 0.0 Å for P and 1.0 Å for Ga", "hse06_gap_eV": 2.21, "r2scan_rvv10_gap_without_spin_orbit_coupling_eV": 1.79, "spin_orbit_coupling_included": true, "bare_ionisation_energy_eV": 6.5, "bare_electron_affinity_eV": 4.29}, "film": {"formula": "Cu", "space_group": "Fm-3m", "lattice_lengths_A": [3.569, 3.569, 3.569], "face": "(111)", "cells_in_the_ending": 1, "outer_planes_before_relaxing": "Cu, Cu at 2.1 Å", "note": "The lattice lengths are the unstrained crystal's, and the bare levels the strained film's.", "bare_work_function_eV": 4.83}, "fit": "9 cells of Cu(111) on 4 of GaP(111)B, with [1-10] along [10-1], in 51.2 Å² and 118 atoms; the film is strained by +1.5% and +1.5% in the plane and −0.9% along its normal", "values": {"electron_barrier_eV": 1.33, "hole_barrier_eV": 0.88, "work_of_separation_J_per_m2": 2.18, "shortest_distance_across_A": 2.29, "interface_dipole_eV": -0.78}, "standard_errors": {}, "definitions": {"electron_barrier_eV": "The substrate's conduction edge less the Fermi level.", "hole_barrier_eV": "The Fermi level less the substrate's valence edge.", "work_of_separation_J_per_m2": "The energy to part the interface into two relaxed slabs, with the film still strained.", "shortest_distance_across_A": "The shortest distance between an atom of the substrate and one of the film.", "interface_dipole_eV": "How far joining raises the film's levels against the substrate's, from where a common vacuum level puts them."}, "search": ["the learned potential PET-MAD, with D3's dispersion, relaxed 32 placings of 2 pairs of endings, and has a work of separation of 2.28 J/m² for this one", "GaP(111)B is made neutral by a partly filled outer plane, and ends, before relaxing and in 4 cells of its face, in P₃, Ga₄ at 0.8 Å"], "other_endings": ["in the same DFT with GaP ending in Ga, P₄ at 2.4 Å, which ranks 0.47 J/m² behind: electron barrier 1.56 eV, hole barrier 0.65 eV, dipole +0.30 eV and work of separation 1.58 J/m², with a bare ionisation energy of 5.18 eV for GaP and Cu–Ga nearest across (its joined cell's furthest atom, of Ga, moved 1.06 Å; less sure, for states deep in a bare slab's gap and a rearranged bare slab)"], "bonding": "shortest distance across 2.29 Å (Cu–P, the film's atom first); contacts within 1.17 times their covalent radii and 0.7 Å of both atoms' shortest: Cu–P 11.7 per nm² at 2.29 Å, Cu–Ga 19.5 per nm² at 2.54–2.66 Å", "structure": {"cell_A": [[7.685, 0.0, 0.0], [-3.843, 6.656, 0.0], [0.0, 0.0, 50.4]], "symbols": "P Ga Ga Ga Ga P P P P Ga Ga Ga Ga P P P P Ga Ga Ga Ga P P P P Ga Ga Ga Ga P P P P Ga Ga Ga Ga P P P P Ga Ga Ga Ga P P P P Ga Ga Ga Ga P P P P Ga Ga Ga Ga P P P Cu Cu Cu Cu Cu Cu Cu Cu Cu Cu Cu Cu Cu Cu Cu Cu Cu Cu Cu Cu Cu Cu Cu Cu Cu Cu Cu Cu Cu Cu Cu Cu Cu Cu Cu Cu Cu Cu Cu Cu Cu Cu Cu Cu Cu Cu Cu Cu Cu Cu Cu Cu Cu Cu", "substrate_atoms": 64, "positions_from_the_learned_potential_A": [[3.84, 4.44, 7.16], [2.14, 5.43, 8.68], [3.85, 2.47, 8.67], [-2.14, 5.43, 8.68], [0.0, 2.23, 9.47], [5.75, 3.34, 9.77], [3.84, 6.65, 9.77], [1.94, 3.34, 9.77], [3.84, 0.0, 9.14], [-0.0, 0.02, 12.1], [-1.9, 3.32, 12.1], [3.84, 0.0, 11.69], [1.91, 3.32, 12.1], [0.0, 4.5, 12.76], [1.97, 1.08, 12.76], [3.84, 4.44, 12.81], [5.71, 1.08, 12.76], [1.92, 1.11, 15.13], [-0.0, 4.44, 15.13], [5.76, 1.11, 15.13], [3.84, 4.44, 15.13], [1.92, 5.55, 15.91], [3.84, 2.22, 15.91], [-1.92, 5.55, 15.91], [0.0, 2.22, 15.91], [3.84, 2.22, 18.26], [1.92, 5.55, 18.26], [-0.0, 2.22, 18.26], [-1.92, 5.55, 18.26], [-0.0, 0.0, 19.05], [-1.92, 3.33, 19.05], [3.84, 0.0, 19.05], [1.92, 3.33, 19.05], [-1.92, 3.33, 21.4], [-0.0, 0.0, 21.4], [1.92, 3.33, 21.4], [3.84, 0.0, 21.4], [1.92, 1.11, 22.19], [-0.0, 4.44, 22.19], [5.76, 1.11, 22.19], [3.84, 4.44, 22.19], [0.0, 4.44, 24.54], [1.92, 1.11, 24.54], [3.84, 4.44, 24.54], [5.76, 1.11, 24.54], [3.84, 2.22, 25.32], [1.92, 5.55, 25.32], [-0.0, 2.22, 25.32], [-1.92, 5.55, 25.32], [1.88, 5.52, 27.65], [3.84, 2.22, 27.77], [-1.88, 5.52, 27.65], [0.0, 2.27, 27.65], [-1.89, 3.35, 28.53], [3.84, 6.66, 28.21], [1.88, 3.35, 28.53], [-0.0, 6.61, 28.53], [3.84, 6.65, 30.47], [-1.68, 3.46, 30.92], [-0.0, 6.37, 30.92], [1.68, 3.46, 30.92], [1.87, 1.07, 31.36], [3.84, 4.49, 31.36], [5.81, 1.08, 31.36], [6.4, 0.72, 43.24], [-0.0, 1.46, 41.24], [6.41, 2.21, 39.23], [6.41, 0.73, 37.22], [0.01, 1.47, 35.21], [-1.26, 2.24, 33.22], [1.28, 0.72, 43.24], [2.56, 1.46, 41.24], [1.28, 2.21, 39.23], [1.29, 0.73, 37.22], [2.58, 1.47, 35.22], [1.28, 2.24, 33.22], [3.84, 0.72, 43.24], [5.12, 1.46, 41.24], [3.85, 2.21, 39.23], [3.85, 0.72, 37.21], [5.12, 1.48, 35.22], [3.85, 2.21, 33.21], [3.84, 5.16, 43.24], [-2.56, 5.9, 41.24], [3.85, 6.65, 39.23], [3.85, 5.17, 37.22], [-2.56, 5.91, 35.21], [-3.84, 6.65, 33.1], [-1.28, 5.16, 43.24], [-0.0, 5.9, 41.24], [-1.28, 6.65, 39.23], [-1.27, 5.17, 37.2], [0.0, 5.87, 35.15], [-1.25, 6.63, 33.22], [1.28, 5.16, 43.24], [2.56, 5.9, 41.24], [1.28, 6.65, 39.23], [1.28, 5.17, 37.2], [2.57, 5.91, 35.21], [1.27, 6.62, 33.22], [5.12, 2.94, 43.24], [-1.28, 3.68, 41.24], [5.13, 4.43, 39.23], [5.14, 2.96, 37.21], [-1.25, 3.71, 35.15], [-2.53, 4.42, 33.22], [-0.0, 2.94, 43.24], [1.28, 3.68, 41.24], [0.0, 4.43, 39.23], [0.0, 2.96, 37.2], [1.25, 3.71, 35.15], [0.01, 4.43, 32.6], [2.56, 2.94, 43.24], [3.84, 3.68, 41.24], [2.56, 4.43, 39.23], [2.55, 2.96, 37.21], [3.84, 3.68, 35.22], [2.54, 4.42, 33.22]], "relaxed_positions_A": [[3.84, 4.44, 7.16], [2.14, 5.43, 8.68], [3.85, 2.47, 8.67], [-2.14, 5.43, 8.68], [0.0, 2.23, 9.47], [5.75, 3.34, 9.77], [3.84, 6.65, 9.77], [1.94, 3.34, 9.77], [3.84, 0.0, 9.14], [-0.0, 0.02, 12.1], [-1.9, 3.32, 12.1], [3.84, 0.0, 11.69], [1.91, 3.32, 12.1], [0.0, 4.5, 12.76], [1.97, 1.08, 12.76], [3.84, 4.44, 12.81], [5.71, 1.08, 12.76], [1.92, 1.11, 15.13], [0.0, 4.44, 15.13], [5.76, 1.11, 15.13], [3.84, 4.44, 15.13], [1.92, 5.55, 15.91], [3.84, 2.22, 15.91], [-1.92, 5.55, 15.91], [0.0, 2.22, 15.91], [3.84, 2.22, 18.26], [1.92, 5.55, 18.26], [0.0, 2.22, 18.26], [-1.92, 5.55, 18.26], [0.0, 0.0, 19.05], [-1.92, 3.33, 19.05], [3.84, 0.0, 19.05], [1.92, 3.33, 19.05], [-1.92, 3.33, 21.4], [0.0, 0.0, 21.4], [1.92, 3.33, 21.4], [3.84, 0.0, 21.4], [1.92, 1.11, 22.19], [0.0, 4.44, 22.19], [5.76, 1.11, 22.19], [3.84, 4.44, 22.19], [0.0, 4.44, 24.54], [1.92, 1.11, 24.54], [3.84, 4.44, 24.54], [5.76, 1.11, 24.54], [3.84, 2.22, 25.32], [1.92, 5.55, 25.32], [0.0, 2.22, 25.32], [-1.92, 5.55, 25.32], [1.88, 5.52, 27.65], [3.85, 2.22, 27.77], [-1.88, 5.52, 27.65], [0.0, 2.26, 27.65], [-1.88, 3.35, 28.54], [3.85, 6.65, 28.22], [1.89, 3.35, 28.54], [0.0, 6.61, 28.54], [3.84, 6.65, 30.49], [-1.66, 3.47, 30.93], [0.0, 6.35, 30.93], [1.66, 3.48, 30.94], [1.89, 1.08, 31.36], [3.84, 4.48, 31.36], [5.8, 1.09, 31.36], [6.4, 0.73, 43.32], [-0.0, 1.47, 41.32], [6.41, 2.21, 39.31], [6.4, 0.74, 37.28], [0.0, 1.46, 35.25], [-1.27, 2.23, 33.25], [1.28, 0.73, 43.32], [2.56, 1.47, 41.32], [1.28, 2.21, 39.31], [1.29, 0.74, 37.28], [2.57, 1.48, 35.27], [1.27, 2.23, 33.25], [3.84, 0.73, 43.32], [5.12, 1.47, 41.32], [3.84, 2.21, 39.31], [3.84, 0.72, 37.28], [5.11, 1.48, 35.27], [3.85, 2.21, 33.26], [3.84, 5.16, 43.32], [-2.57, 5.9, 41.32], [3.84, 6.65, 39.31], [3.85, 5.17, 37.28], [-2.57, 5.92, 35.25], [-3.84, 6.65, 33.14], [-1.28, 5.16, 43.32], [-0.0, 5.9, 41.32], [-1.28, 6.65, 39.31], [-1.27, 5.17, 37.26], [-0.0, 5.89, 35.19], [-1.27, 6.63, 33.25], [1.28, 5.16, 43.32], [2.56, 5.9, 41.32], [1.28, 6.65, 39.31], [1.27, 5.17, 37.26], [2.57, 5.92, 35.25], [1.28, 6.63, 33.25], [5.12, 2.95, 43.32], [-1.28, 3.68, 41.32], [5.12, 4.43, 39.31], [5.14, 2.96, 37.28], [-1.26, 3.71, 35.19], [-2.54, 4.43, 33.25], [-0.0, 2.95, 43.32], [1.28, 3.68, 41.32], [0.0, 4.43, 39.31], [0.0, 2.96, 37.26], [1.26, 3.71, 35.19], [0.0, 4.43, 32.6], [2.56, 2.95, 43.32], [3.84, 3.68, 41.32], [2.56, 4.43, 39.31], [2.55, 2.96, 37.28], [3.84, 3.68, 35.27], [2.55, 4.44, 33.25]], "largest_force_eV_per_A": 0.009}, "notes_on_the_results": {"known_limit": "Against measurements of liquid metals on crystals with a gap, this method's works of separation did worse than predicting no change. They are those of ideal, clean faces, and can be many times the measured ones, above all on diamond, SiC and nitrides. Our DFT code often warns that a k-mesh, which is shifted off Γ, lacks the crystal's symmetry. For 107 bulk crystals with that warning, the HSE06 gaps were within 0.1 eV of VASP's. Its effect on the slabs is untested. ", "warnings": ["Alone, the slab of GaP has states deep in its gap, as a face that isn't fully reconstructed does. Its bare levels, the dipole and the work may therefore be far from a real surface's, and so may the line-up where the crystals hardly bond."]}, "run_times": ["structure search with the learned potential PET-MAD and D3 (118 atoms): 268 s on 16 vCPUs (AMD EPYC).", "r²SCAN+rVV10 potentials and edges of a bulk crystal in our DFT code (2 atoms): 3 s on 16 vCPUs (AMD EPYC).", "HSE06 band edges of a bulk crystal in our DFT code (2 atoms): 8 s on 16 vCPUs (Intel Xeon).", "r²SCAN+rVV10 relaxation of a slab in our DFT code, 5 runs (54 to 118 atoms): 101 to 1,068 s each on 16 vCPUs (AMD EPYC).", "r²SCAN+rVV10 single point of a slab in our DFT code, 2 runs (118 atoms): 239 to 257 s each on 60 vCPUs (AMD EPYC).", "r²SCAN+rVV10 single point of a slab in our DFT code, 3 runs (54 to 64 atoms): 70 to 108 s each on 16 vCPUs (AMD EPYC, Intel Xeon)."]}